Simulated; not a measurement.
{"formula": "RaGdB12", "space_group": "P4/mmm", "property": "Bader charges", "method": {"name": "r²SCAN, with Bader's analysis of the density", "program": "our DFT code", "known_error": "In our tests on over 100 crystals, our DFT code's and VASP's mean charges of an element differed by 0.01 e in the median, and by about 0.3 e at most, in perchlorates, where our DFT code's match a calculation with all the electrons."}, "notes": ["Sites are numbered by element in the order of the structure's list, and are given only where an element's atoms differ by 0.05 e or more.", "A Bader charge is not an oxidation state: in a salt it's usually smaller, and in an alloy it also counts how the atoms share the space.", "Our own script averages the atoms' charges, and gives any maximum of the density on a bond between two like atoms of a non-metal or metalloid to those atoms.", "Electrons between the atoms, as in an electride, count as an atom's unless the density has a maximum there.", "The values leave out spin–orbit coupling.", "The remaining notes are on the crystal's structure and ground state.", "Nearly all the compounds of Ra from which the hull is built are copies of like elements' compounds, so a missing competing phase is likelier than usual.", "r²SCAN can choose the wrong magnetic order in a metal."], "structure": {"cell": {"a": 4.2, "c": 8.427}, "sites": [["Ra", "1a", 0, 0, 0], ["Gd", "1b", 0, 0, 0.5], ["B", "2h", 0.5, 0.5, 0.1066], ["B", "2h", 0.5, 0.5, 0.4028], ["B", "8t", 0.2021, 0.5, 0.2581]], "relaxed_in": "r²SCAN", "starting_structure": "a guess, made by putting other elements into another crystal's structure, with its cell estimated from like compounds, by learned potentials and a fit to DFT's volumes"}, "values": {"mean_charges_e": {"Ra": 1.41, "Gd": 1.87, "B": -0.27}, "charges_of_unlike_sites_e": {"B1": -0.22, "B2": -0.33, "B3": -0.27}, "mean_basin_volumes_Å3": {"Ra": 23.4, "Gd": 17.3, "B": 9.0}}, "ground_state": {"method": "r²SCAN", "program": "our DFT code", "energy_above_hull_meV_per_atom": 2, "magnetic_order": "antiferromagnetic"}, "run_times": {"this_property": ["Our DFT code, r²SCAN single point with Bader charges (28 atoms, 288 k-points, spin-polarised): 31 s on 16 vCPUs (Intel Xeon)."]}}